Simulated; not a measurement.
{"reaction": "InCl3 + Al(N(CH3)2)3 → In(N(CH3)2)Cl2 + Al(N(CH3)2)2Cl", "what": "Exchange of ligands in the gas: Cl on In changes places with N(CH3)2 on the Al of Al(N(CH3)2)3.", "about": "One reaction of two uncharged molecules in the gas. The first is a precursor for atomic layer or chemical vapour deposition, a fragment of one or the product of its earlier exchanges, and the other a co-reactant, etchant, by-product or radical that it may meet. Such reactions run where doses overlap, and are only analogues of those on a surface. The reaction was listed by rule, so the same pair may react faster in another way, and its molecules may never have been made. Each is taken as a monomer, though some, such as BH3 and many of Al's, dimerise. Formulas show which atoms are joined, and no multiple bonds.", "method": {"program": "PySCF 2.15.1, in Gaussian basis sets with density fitting. Elements beyond Kr have scalar-relativistic core potentials, and lighter ones no relativity.", "search": "The learned potential OrbMol-v2 searched each molecule's shapes, conformers and spins. It sought the path from random guesses with the bonds half made, and by drawing the free molecules together, and followed each saddle down on both sides. Isomers of one complex are taken to interconvert freely.", "structures": "The lowest few forms of each molecule and the lowest path's saddles were relaxed in ωB97X-D3(BJ), in def2-TZVP with def2-SVP on C and H. So were that path's intermediates, and the reactants' complex and the deepest one where the potential binds them by over 34 kJ/mol, in one whole spin. That functional also gave the harmonic vibrations (by finite differences), the dipoles, the Mayer bond orders and the Hirshfeld charges, whose free atoms are spherical, spin-restricted Hartree–Fock ones.", "energies": "Single points on those structures in def2-TZVPD, with no counterpoise correction. ωB97M-V is the main method, and each molecule has the spin that is lowest in it. Open shells are unrestricted, and so is a singlet saddle, pair's complex or molecule with a partly filled d shell, where ωB97X-D3(BJ) finds that lower. Those states were tested for stability only in that functional, from which the others start. The d⁰ molecules of Cr, Ru and Os were tested too, unless a doubt says otherwise, but are taken as open shells only where all four functionals prefer that by 8 kJ/mol or more, since exact exchange favours it. Other singlet molecules are restricted and untested. r²SCAN has no exact exchange, and usually puts barriers too low. Spin–orbit coupling is left out, but for the levels of free O, OH and halogen atoms, which are from separate first-order PBE0 runs in our DFT code.", "thermal_terms": "Ideal gases at 1 bar, of rigid rotors with unscaled harmonic vibrations, each in one conformer. The entropy of modes under about 100 cm⁻¹ is damped by Grimme's formula. All the methods share these terms.", "rates": "Transition-state theory from the free reactants over each saddle, with Eckart's tunnelling. That is in series with their meeting, as hard spheres 5 Å across, and with the products' parting, by detailed balance with such a meeting (or for a single product, with its falling apart at kT/h). They're forward rates, in the limit of high pressure, with any complex in a steady state. An error of 10 kJ/mol changes one eightfold at 300 °C. The shared entropies' error can be tenfold too, and isn't in the spread."}, "known_errors": ["Against measurements on small molecules, ωB97M-V missed three of our five marks. Its reaction enthalpies are off by 7 kJ/mol on average (8%) in 27 cases with no transition metal, which passed, and by 20 (24%) in 14 with one, which missed. Its 16 rates of abstraction are off threefold on average, which passed. Its 12 other rates are off twentyfold, and their changes between like cases by 106%, which missed. The worst are its only two of transition metals: Ti(NMe2)4 with NH3 is ten million times too slow, for no known reason, and Fe(CO)4 with H2, which changes spin, 20,000 times too fast. Its 20 activation energies are off by 7 kJ/mol (42%), which missed. In that order CCSD(T), which lacks that Ti case, is off by 6%, 16%, elevenfold, eightfold and 21%. Four more cases have no calculated rate. Nearly all the rates are of silanes and germanes, and none is of Mo, W, Ru, Rh or Ir, nor of an exchange between centres, a silylation, an addition to an oxo or a transfer of O.", "In 47 random cases with a rate, most of them small, a separate search from other random starts gave one over ten times higher in 1 (2%), by 300,000 times, and over ten times lower in 2.", "DFT refines only the potential's lowest saddle for a stage, unless that fails. "], "molecules": {"InCl3": {"spin": "singlet", "reacting_bonds": ["In–Cl 2.28 Å, order 1.06"], "charges_e": ["In +0.67"], "dipole_D": 0.01, "symmetry_number": 6}, "Al(N(CH3)2)3": {"spin": "singlet", "reacting_bonds": ["Al–N 1.78 Å, order 1.11"], "charges_e": ["Al +0.58"], "dipole_D": 0.0, "symmetry_number": 6}, "In(N(CH3)2)Cl2": {"spin": "singlet", "reacting_bonds": ["In–N 1.98 Å, order 1.10"], "charges_e": ["In +0.66"], "dipole_D": 2.94, "symmetry_number": 2}, "Al(N(CH3)2)2Cl": {"spin": "singlet", "reacting_bonds": ["Al–Cl 2.10 Å, order 1.13"], "charges_e": ["Al +0.57"], "dipole_D": 2.26, "symmetry_number": 2}}, "reaction_enthalpy_at_298_K_kJ_mol": {"ωB97M-V": 5.9, "PW6B95-D3(BJ)": 7.8, "PBE0-D3(BJ)": 4.5, "r²SCAN-D4": 4.6, "range": "3.3 kJ/mol, of values near zero", "signs": "agree"}, "of_which_zero_point_kJ_mol": 0.2, "reaction_entropy_at_298_K_J_mol_K": 25.8, "ωB97M-V_reaction_free_energy_at_1_bar_kJ_mol": {"100 °C": -3.4, "200 °C": -5.5, "300 °C": -7.5, "400 °C": -9.5}, "paths": [{"whole_spin": "singlet", "tries": 88, "path": "The lowest found. A lower one may exist.", "stages": [{"no_barrier": "On the potential the free reactants can fall together into the products' complex with no barrier. ωB97X-D3(BJ) single points at 23 places on that approach, from +3 to -289 kJ/mol over those molecules in their lowest spins, show none over 4 kJ/mol, though one between two of them wouldn't show, and that functional and basis tend to bind more than ωB97M-V does."}], "lowest_complexes_found": [{"what": "the products' complex", "enthalpy_over_the_free_reactants_at_298_K_kJ_mol": {"ωB97M-V": -245.6, "PW6B95-D3(BJ)": -236.4, "PBE0-D3(BJ)": -242.0, "r²SCAN-D4": -239.6, "range": "9.2 kJ/mol, 4% of their mean size", "signs": "agree"}, "entropy_at_298_K_J_mol_K": -200.0, "parting": ["In–Cl 4.59 Å, order 0.00", "Al–N 1.95 Å, order 0.70"], "forming": ["In–N 2.17 Å, order 0.53", "Al–Cl 2.13 Å, order 1.16"], "other_bonds_between_the_two": ["In–N 2.17 Å, order 0.53"], "charge_on_the_first_reactants_atoms_e": -0.2}]}], "rates": {"no_saddle": "The methods enter only by the reaction's free energy, so their agreement says nothing of the rate's error.", "°C": [100, 200, 300, 400], "log10_rate_constant_cm3_per_molecule_and_s": {"ωB97M-V": [-9.8, -9.7, -9.6, -9.6], "PW6B95-D3(BJ)": [-9.8, -9.7, -9.7, -9.6], "PBE0-D3(BJ)": [-9.7, -9.7, -9.6, -9.6], "r²SCAN-D4": [-9.7, -9.7, -9.6, -9.6], "range": [0.1, 0.0, 0.1, 0.0]}, "ωB97M-V_log10_chance_per_collision": [-0.1, -0.1, -0.1, -0.1], "ωB97M-V_limited_at_300_°C_by": "the reactants' meeting, so this is only a ceiling, and the need to line up can make the real rate far lower"}, "doubts": ["Some of these results are doubtful; see the notes after them."], "notes_on_the_results": {"doubts": ["At 100 °C and 1 bar a complex's free energy in ωB97M-V is 167 kJ/mol under both the free reactants' and the products'. So once collisions have cooled it the pair can be held there, and the products may come far more slowly than this rate, which counts only free reactants."]}, "run_times": ["search over shapes, conformers and spins, with the learned potential OrbMol-v2, 3 runs (4 to 20 atoms): 13 to 57 s each on 4 vCPUs (AMD EPYC).", "ωB97X-D3(BJ) relaxations and vibrations, and single points in four functionals, in PySCF, 3 runs (4 to 20 atoms): 74 to 1,005 s each on 8 vCPUs (AMD EPYC, Intel Xeon).", "search over shapes, conformers and spins, with the learned potential OrbMol-v2 (28 atoms): 123 s on 16 vCPUs (AMD EPYC).", "ωB97X-D3(BJ) relaxations and vibrations, and single points in four functionals, in PySCF (28 atoms): 1,302 s on 16 vCPUs (AMD EPYC).", "search for a reaction's path, with the learned potential OrbMol-v2 (32 atoms): 1,660 s on 16 vCPUs (AMD EPYC).", "ωB97X-D3(BJ) single points along a path, in PySCF (32 atoms): 1,263 s on 32 vCPUs (Intel Xeon).", "ωB97X-D3(BJ) relaxation of a complex, its vibrations, and single points in four functionals, in PySCF (32 atoms): 3,346 s on 32 vCPUs (AMD EPYC)."]}